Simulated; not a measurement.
{"material": "Pm-3m FeCo(110) on I4/m Ba₂CaWO₆(112)", "family": "metals on semiconductors and insulators", "design": {"substrate": "Ba2CaWO6", "film": "FeCo", "fit": 1}, "method": "One abrupt interface between two stoichiometric slabs in vacuum, at 0 K, with the film strained to the substrate. Each crystal was relaxed beforehand in r²SCAN+rVV10 in VASP. The learned potential PET-MAD ranked its faces and endings, and with D3 chose the arrangement, and but for a ferromagnet set the film's thinning and inner displacements and each slab's far face, which DFT holds as they are. r²SCAN+rVV10 in our DFT code (PAW, 480 eV, dipole correction) relaxed up to 6 Å on each side of the interface, and the same atoms of each slab alone, for up to three pairs of endings. The values are those of the pair with the highest work of separation less what its two cuts cost in the potential. Band edges are those of the unstrained bulk crystals in HSE06, plus any spin–orbit shift from r²SCAN in VASP, lined up by the atoms' potentials in each slab's middle, and followed to the interface along any field there.", "check_against_measurements": {"summary": "The barriers were compared with published measurements on 249 pairs, whatever face was measured and with a pair's two barriers related by its measured gap, and were 0.45 eV off for electrons and 0.53 for holes (root mean square), with the largest misses on wide gaps. Their differences between two substrates under one metal beat predicting none, though for electrons only narrowly without the gaps of over 5 eV, but those between two metals on one substrate didn't: they were 0.44 eV off against 0.38, though 70% of those measured at 0.2 eV or more had the right sign. The works were compared with those of 62 pairs, mostly from liquid drops on ceramics or glass and then raised by 28% (the median by which the solid metals' calculated surface energies exceed their liquids' measured surface tensions), and were 0.76 J/m² too high on average, most of all on nitrides, SiC and diamond, and their differences were worse than predicting none (1.04 against 0.54 J/m²). The dipole is unchecked. Where two metals' barriers were calculated to differ by 0.65 eV or more, the measured difference was typically a third of that, so a ranking of metals is the calculation's, and may not hold in real contacts. The 25 electron barriers that were calculated at 0.6 eV or less, with 1.5 eV or more for holes, were 0.5 eV too low on average. About a fifth of the library was added after this comparison: most of its magnets, ordered alloys and semimetals, every crystal of over 24 atoms, and those with Pr, Nd or a noble gas. Eleven electron barriers with those metals, seven of them Cr's, were then 0.77 eV off, or 0.43 without Cr on BN, which was 2.2 eV too low. Three more were stopped unfinished.", "properties": {"electron barrier": {"bar": "missed, with an error in a change of substrate of 0.63 eV, against a bar of 0.40 and 1.31 for predicting no change", "least_change_taken_as_resolved": "0.65 eV"}, "hole barrier": {"bar": "missed, with an error in a change of substrate of 0.80 eV, against a bar of 0.40 and 1.71 for predicting no change", "least_change_taken_as_resolved": "0.8 eV"}}, "failed": {"a barrier's change between two metals on one substrate": "an error of 0.44 eV, against a bar of 0.40 and 0.38 for predicting no change", "work of separation": "an error in a change of 1.04 J/m², against a bar of 0.45 and 0.54 for predicting no change"}}, "warnings": ["Nothing tests whether the two crystals would react, or whether this interface could be grown. Other faces, endings or oxygen contents can give very different values."], "caution": "Some of these results are doubtful; see the notes after them.", "substrate": {"formula": "Ba2CaWO6", "space_group": "I4/m", "lattice_lengths_A": [5.925, 5.925, 8.382], "face": "(112)", "cells_in_the_ending": 1, "outer_planes_before_relaxing": "O₂, Ba₂CaWO₂ at 1.4 Å, O₄ at 2.8 Å", "hse06_gap_eV": 4.25, "spin_orbit_coupling_included": true, "bare_ionisation_energy_eV": 6.52, "bare_electron_affinity_eV": 2.27}, "film": {"formula": "FeCo", "space_group": "Pm-3m", "lattice_lengths_A": [2.828, 2.828, 2.828], "face": "(110)", "cells_in_the_ending": 1, "outer_planes_before_relaxing": "FeCo, FeCo at 2.0 Å", "bare_work_function_eV": 4.84}, "fit": "4 cells of FeCo(110) on 1 of Ba₂CaWO₆(112), with [001] along [11-1], in 49.7 Å² and 118 atoms; the film is strained by +4.8% and +4.8% in the plane and −5.2% along its normal", "values": {"electron_barrier_eV": 0.91, "hole_barrier_eV": 3.34, "work_of_separation_J_per_m2": 1.63, "shortest_distance_across_A": 1.87, "interface_dipole_eV": 1.66}, "standard_errors": {}, "definitions": {"electron_barrier_eV": "The substrate's conduction edge less the Fermi level.", "hole_barrier_eV": "The Fermi level less the substrate's valence edge.", "work_of_separation_J_per_m2": "The energy to part the interface into two relaxed slabs, with the film still strained.", "shortest_distance_across_A": "The shortest distance between an atom of the substrate and one of the film.", "interface_dipole_eV": "How far joining raises the film's levels against the substrate's, from where a common vacuum level puts them."}, "search": ["the learned potential PET-MAD, with D3's dispersion, relaxed 32 placings of 2 pairs of endings, and has a work of separation of 1.99 J/m² for this one", "Ba₂CaWO₆ ends, before relaxing and in one cell of its face, in O₂, Ba₂CaWO₂ at 1.4 Å, O₄ at 2.8 Å", "FeCo ends, before relaxing and in one cell of its face, in FeCo, FeCo at 2.0 Å", "the potential has no spin, and was given Cr in place of Fe and Ni in place of Co", "in the search, ferromagnetic FeCo kept its bulk's structure throughout"], "other_endings": ["in the same DFT with Ba₂CaWO₆ ending in O₂, Ba₂CaWO₂ at 1.6 Å, O₄ at 3.1 Å, which ranks 0.08 J/m² behind: electron barrier 0.29 eV, hole barrier 3.95 eV, dipole +1.72 eV and work of separation 1.59 J/m²"], "bonding": "shortest distance across 1.87 Å (Fe–O, the film's atom first); contacts within 1.17 times their covalent radii and 0.7 Å of both atoms' shortest: Fe–O 4.0 per nm² at 1.87 Å, Co–Ba 4.0 per nm² at 3.32 Å, Fe–Ca 4.0 per nm² at 3.40 Å", "structure": {"cell_A": [[5.926, 0.0, 0.0], [0.0, 8.379, 0.0], [0.0, 0.0, 44.8]], "symbols": "O O O Ba Ba Ca W O O O O O O Ba Ba Ca W O O O O O O Ba Ba Ca W O O O O O O Ba Ba Ca W O O O O O O Ba Ba Ca W O O O O O O Ba Ba Ca W O O O O O O Ba Ba Ca W O O O Fe Co Fe Co Fe Co Fe Co Fe Co Fe Co Fe Co Fe Co Fe Co Fe Co Fe Co Fe Co Fe Co Fe Co Fe Co Fe Co Fe Co Fe Co Fe Co Fe Co Fe Co Fe Co Fe Co Fe Co", "substrate_atoms": 70, "positions_from_the_learned_potential_A": [[1.46, 4.17, 6.67], [4.47, 4.21, 6.67], [5.89, 2.24, 7.92], [2.96, 5.98, 8.02], [2.97, 2.39, 8.02], [0.01, 8.38, 8.0], [0.0, 4.18, 7.73], [0.04, 6.13, 7.94], [1.36, 4.15, 9.31], [4.58, 4.2, 9.31], [4.29, 8.36, 9.41], [1.64, 0.05, 9.41], [2.92, 6.46, 10.81], [0.01, 2.19, 10.79], [0.01, 6.19, 10.79], [2.97, 4.19, 10.88], [2.97, 8.37, 10.84], [3.01, 1.91, 10.86], [1.61, 8.38, 12.19], [4.33, 8.32, 12.19], [1.36, 4.19, 12.43], [4.57, 4.24, 12.43], [5.89, 2.27, 13.75], [2.97, 6.28, 13.79], [2.97, 2.09, 13.79], [0.0, -0.0, 13.79], [0.0, 4.19, 13.79], [0.04, 6.11, 13.83], [4.57, 4.19, 15.15], [1.36, 4.14, 15.15], [4.32, -0.0, 15.4], [1.61, 0.05, 15.4], [2.93, 6.46, 16.72], [0.0, 2.09, 16.76], [0.0, 6.28, 16.76], [2.97, 4.19, 16.76], [2.97, -0.0, 16.76], [3.0, 1.92, 16.79], [1.61, -0.0, 18.11], [4.32, 8.32, 18.11], [1.36, 4.19, 18.36], [4.57, 4.24, 18.36], [5.89, 2.27, 19.68], [2.96, 6.28, 19.72], [2.96, 2.09, 19.72], [0.0, -0.0, 19.72], [0.0, 4.19, 19.72], [0.04, 6.11, 19.76], [4.57, 4.19, 21.08], [1.36, 4.14, 21.08], [4.32, -0.0, 21.32], [1.61, 0.05, 21.32], [2.93, 6.47, 22.67], [0.0, 2.07, 22.61], [5.92, 6.33, 22.61], [2.96, 4.19, 22.59], [2.96, 0.01, 22.7], [3.0, 1.92, 22.72], [1.62, 0.01, 24.1], [4.31, 8.35, 24.1], [1.41, 4.19, 24.21], [4.52, 4.23, 24.21], [5.9, 2.29, 25.45], [2.96, 6.18, 25.55], [2.97, 2.22, 25.56], [0.0, 0.01, 25.72], [0.0, 4.2, 25.47], [0.02, 6.1, 25.48], [4.54, 4.2, 26.87], [1.38, 4.18, 26.87], [4.44, 6.28, 38.13], [5.92, 8.37, 38.13], [4.44, 8.37, 36.23], [5.92, 6.28, 36.23], [4.44, 6.28, 34.34], [5.92, 8.37, 34.34], [4.44, 8.37, 32.44], [5.92, 6.28, 32.44], [4.44, 6.28, 30.55], [5.92, 8.37, 30.55], [4.44, 8.37, 28.65], [5.92, 6.28, 28.65], [4.44, 2.09, 38.13], [5.92, 4.18, 38.13], [4.44, 4.18, 36.23], [5.92, 2.09, 36.23], [4.44, 2.09, 34.34], [5.92, 4.18, 34.34], [4.44, 4.18, 32.44], [5.92, 2.09, 32.44], [4.44, 2.09, 30.55], [5.92, 4.18, 30.55], [4.44, 4.18, 28.65], [5.92, 2.09, 28.65], [1.48, 6.28, 38.13], [2.96, 8.37, 38.13], [1.48, 8.37, 36.23], [2.96, 6.28, 36.23], [1.48, 6.28, 34.34], [2.96, 8.37, 34.34], [1.48, 8.37, 32.44], [2.96, 6.28, 32.44], [1.48, 6.28, 30.55], [2.96, 8.37, 30.55], [1.48, 8.37, 28.65], [2.96, 6.28, 28.65], [1.48, 2.09, 38.13], [2.96, 4.18, 38.13], [1.48, 4.18, 36.23], [2.96, 2.09, 36.23], [1.48, 2.09, 34.34], [2.96, 4.18, 34.34], [1.48, 4.18, 32.44], [2.96, 2.09, 32.44], [1.48, 2.09, 30.55], [2.96, 4.18, 30.55], [1.48, 4.18, 28.65], [2.96, 2.09, 28.65]], "relaxed_positions_A": [[1.46, 4.17, 6.67], [4.47, 4.21, 6.67], [5.89, 2.24, 7.92], [2.96, 5.98, 8.02], [2.97, 2.39, 8.02], [0.01, 8.38, 8.0], [0.0, 4.18, 7.73], [0.04, 6.13, 7.94], [1.36, 4.15, 9.31], [4.58, 4.2, 9.31], [4.29, 8.36, 9.41], [1.64, 0.05, 9.41], [2.92, 6.46, 10.81], [0.01, 2.19, 10.79], [0.01, 6.19, 10.79], [2.97, 4.19, 10.88], [2.97, 8.37, 10.84], [3.01, 1.91, 10.86], [1.61, 8.38, 12.19], [4.33, 8.32, 12.19], [1.36, 4.19, 12.43], [4.57, 4.24, 12.43], [5.89, 2.27, 13.75], [2.97, 6.28, 13.79], [2.97, 2.09, 13.79], [0.0, 0.0, 13.79], [0.0, 4.19, 13.79], [0.04, 6.11, 13.83], [4.57, 4.19, 15.15], [1.36, 4.14, 15.15], [4.32, 0.0, 15.4], [1.61, 0.05, 15.4], [2.93, 6.46, 16.72], [0.0, 2.09, 16.76], [0.0, 6.28, 16.76], [2.97, 4.19, 16.76], [2.97, 0.0, 16.76], [3.0, 1.92, 16.79], [1.61, 0.0, 18.11], [4.32, 8.32, 18.11], [1.36, 4.19, 18.36], [4.57, 4.24, 18.36], [5.89, 2.27, 19.68], [2.96, 6.28, 19.72], [2.96, 2.09, 19.72], [0.0, 0.0, 19.72], [0.0, 4.19, 19.72], [0.04, 6.11, 19.76], [4.57, 4.19, 21.08], [1.36, 4.14, 21.08], [4.32, 0.0, 21.32], [1.61, 0.05, 21.32], [2.93, 6.47, 22.64], [0.0, 2.09, 22.66], [5.93, 6.31, 22.66], [2.96, 4.19, 22.61], [2.96, 0.01, 22.7], [3.0, 1.92, 22.7], [1.62, 0.01, 24.09], [4.31, 8.34, 24.1], [1.37, 4.18, 24.17], [4.55, 4.23, 24.17], [5.9, 2.27, 25.44], [2.96, 6.14, 25.56], [2.97, 2.25, 25.56], [0.0, 0.0, 25.72], [0.0, 4.2, 25.52], [0.03, 6.12, 25.47], [4.52, 4.2, 26.82], [1.4, 4.17, 26.81], [4.44, 6.27, 38.34], [5.92, 8.37, 38.34], [4.44, 8.37, 36.45], [5.92, 6.27, 36.45], [4.44, 6.27, 34.55], [5.92, 8.37, 34.55], [4.44, 8.37, 32.61], [5.92, 6.27, 32.62], [4.47, 6.26, 30.65], [5.92, 8.37, 30.68], [4.39, 8.37, 28.75], [5.92, 6.38, 28.74], [4.44, 2.08, 38.34], [5.92, 4.18, 38.34], [4.44, 4.18, 36.45], [5.92, 2.08, 36.45], [4.44, 2.08, 34.55], [5.92, 4.18, 34.55], [4.45, 4.18, 32.6], [5.92, 2.09, 32.62], [4.47, 2.09, 30.65], [5.92, 4.18, 30.61], [4.3, 4.18, 28.67], [5.92, 1.98, 28.74], [1.48, 6.27, 38.34], [2.96, 8.37, 38.34], [1.48, 8.37, 36.45], [2.96, 6.27, 36.45], [1.48, 6.27, 34.55], [2.96, 8.37, 34.55], [1.48, 8.37, 32.61], [2.96, 6.27, 32.62], [1.45, 6.26, 30.65], [2.96, 8.37, 30.71], [1.53, 8.37, 28.75], [2.96, 6.33, 28.88], [1.48, 2.08, 38.34], [2.96, 4.18, 38.34], [1.48, 4.18, 36.45], [2.96, 2.08, 36.45], [1.48, 2.08, 34.55], [2.96, 4.18, 34.55], [1.47, 4.18, 32.6], [2.96, 2.09, 32.62], [1.45, 2.09, 30.65], [2.96, 4.18, 30.69], [1.62, 4.18, 28.67], [2.96, 2.03, 28.87]], "largest_force_eV_per_A": 0.037}, "notes_on_the_results": {"known_limit": "An outer plane is only partly filled on Ba₂CaWO₆(112) (which keeps O₂ of a plane of O₄). Such a face's bare levels may be far from a real surface's, and so may the line-up where the crystals hardly bond. Against measurements of liquid metals on crystals with a gap, this method's works of separation did worse than predicting no change. They are those of ideal, clean faces, and can be many times the measured ones, above all on diamond, SiC and nitrides. Where a line on other endings gives only their values, their warnings weren't printed. Such an ending may have a field, charge in its bands, next to no gap or rearranged atoms, as about half of those in a test of junctions did. Our DFT code often warns that a k-mesh, which is shifted off Γ, lacks the crystal's symmetry. For 107 bulk crystals with that warning, the HSE06 gaps were within 0.1 eV of VASP's. Its effect on the slabs is untested."}, "run_times": ["structure search with the learned potential PET-MAD and D3 (118 atoms): 222 s on 16 vCPUs (AMD EPYC).", "r²SCAN+rVV10 potentials and edges of a bulk crystal in our DFT code (10 atoms): 16 s on 16 vCPUs (Intel Xeon).", "HSE06 band edges of a bulk crystal in our DFT code (10 atoms): 11 s on 16 vCPUs (AMD EPYC).", "r²SCAN+rVV10 relaxation of a slab in our DFT code, 5 runs (48 to 118 atoms): 51 to 2,989 s each on 16 vCPUs (AMD EPYC).", "r²SCAN+rVV10 single point of a slab in our DFT code, 2 runs (118 atoms): 460 to 553 s each on 60 vCPUs (AMD EPYC).", "r²SCAN+rVV10 single point of a slab in our DFT code, 3 runs (48 to 70 atoms): 69 to 74 s each on 16 vCPUs (AMD EPYC)."]}